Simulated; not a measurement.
{"material": "P2₁/c La₂Si₂O₇(001) on Pnma GeS(100)", "family": "junctions of semiconductors and insulators", "design": {"substrate": "GeS", "film": "La2Si2O7", "fit": 1}, "method": "One abrupt interface between two stoichiometric slabs in vacuum, at 0 K, with the film strained to the substrate. Indices are on the axes of each space group's standard setting. Each crystal was relaxed beforehand in r²SCAN+rVV10 in VASP. The learned potential PET-MAD ranked its faces and endings, and with D3 chose the arrangement, and but for magnetic metals and some other magnets set the film's thinning and inner displacements and each slab's far face, which DFT holds as they are. r²SCAN+rVV10 in our DFT code (PAW, 480 eV, dipole correction) relaxed up to 6 Å on each side of the interface, and the same atoms of each slab alone, for up to three pairs of endings. The values are those of the pair with the highest work of separation less the cost of its two cuts, which is the potential's less what the bare slabs gain in DFT. Band edges are those of the unstrained bulk crystals in HSE06, plus any spin–orbit shift from r²SCAN in VASP, lined up by the atoms' potentials in each slab's middle, and followed to the interface along any field there.", "check_against_measurements": {"summary": "The valence offsets were compared with published measurements on 103 pairs, whatever face was measured, and the conduction offsets on 40, many of them derived from measured gaps. They were 0.91 and 0.93 eV off (root mean square). Half of the valence offsets were within 0.38 eV, but 19 missed by over 1 eV, and the worst by 3.9 eV. Sorted afterwards, those with a face that is said to be made neutral by a partly filled plane, or with a warning of a field, did no better than predicting no change, and those with a gap of over 6 eV were about 1.2 eV off. The work and the dipole are unchecked. About a fifth of the library was added after this comparison: most of its magnets, ordered alloys and semimetals, every crystal of over 24 atoms, and those with Pr, Nd or a noble gas.", "properties": {"valence offset": {"bar": "missed, with a mean error in a change of 0.92 eV, against a bar of 0.35 and 1.76 for predicting no change", "least_change_taken_as_resolved": "0.95 eV"}, "conduction offset": {"bar": "missed, with a mean error in a change of 0.70 eV, against a bar of 0.35 and 1.42 for predicting no change", "least_change_taken_as_resolved": "0.95 eV"}}}, "warnings": ["Only those faces of La₂Si₂O₇ that have small cells were tried, so it may have one of lower energy.", "Nothing tests how far the two crystals would react in time, or whether this interface could be grown. Other faces, endings or oxygen contents can give very different values."], "caution": "Some of these results are doubtful; see the notes after them.", "substrate": {"formula": "GeS", "space_group": "Pnma", "lattice_lengths_A": [10.519, 3.602, 4.409], "face": "(100)", "cells_in_the_ending": 1, "outer_planes_before_relaxing": "GeS, GeS at 2.5 Å", "on_the_relaxed_bare_face": "each element's outermost atom lies at a depth of 0.0 Å for Ge and 0.3 Å for S", "hse06_gap_eV": 1.69, "r2scan_rvv10_gap_without_spin_orbit_coupling_eV": 1.3, "spin_orbit_coupling_included": true, "bare_ionisation_energy_eV": 5.16, "bare_electron_affinity_eV": 3.47}, "film": {"formula": "La2Si2O7", "space_group": "P2_1/c", "lattice_lengths_A": [5.424, 8.746, 14.177], "face": "(001)", "cells_in_the_ending": 1, "outer_planes_before_relaxing": "LaO₂, SiO at 0.9 Å, LaO₂ at 2.1 Å, O₂ at 2.4 Å", "on_the_relaxed_bare_face": "each element's outermost atom lies at a depth of 0.0 Å for O, 0.5 Å for La and 0.8 Å for Si", "note": "The lattice lengths are the unstrained crystal's, and the bare levels the strained film's.", "hse06_gap_eV": 6.95, "r2scan_rvv10_gap_without_spin_orbit_coupling_eV": 5.57, "spin_orbit_coupling_included": true, "bare_ionisation_energy_eV": 8.03, "bare_electron_affinity_eV": 1.09}, "fit": "2 cells of La₂Si₂O₇(001) on 6 of GeS(100), with [010] along [001], in 95.3 Å² and 252 atoms; the film is strained by +0.8% and −0.4% in the plane and −0.2% along its normal", "values": {"valence_offset_eV": -2.49, "conduction_offset_eV": 2.77, "work_of_separation_J_per_m2": 0.49, "shortest_distance_across_A": 1.94, "interface_dipole_eV": 0.39, "alignment": "straddling (type I), with the lower conduction edge in GeS and the higher valence edge in GeS"}, "standard_errors": {"work_of_separation_J_per_m2": 0.06, "valence_offset_eV": 0.05, "conduction_offset_eV": 0.05, "interface_dipole_eV": 0.83, "shortest_distance_across_A": 0.01}, "definitions": {"valence_offset_eV": "The film's valence edge less the substrate's.", "conduction_offset_eV": "The film's conduction edge less the substrate's.", "work_of_separation_J_per_m2": "The energy to part the interface into two relaxed slabs, with the film still strained.", "shortest_distance_across_A": "The shortest distance between an atom of the substrate and one of the film.", "interface_dipole_eV": "How far joining raises the film's levels against the substrate's, from where a common vacuum level puts them.", "standard_errors": "Rough allowances for tied endings, a field in a slab, charge in r²SCAN's bands or a semimetal's gap on the k-mesh. They aren't statistical, and leave out the method's own error."}, "search": ["the learned potential PET-MAD, with D3's dispersion, relaxed 32 placings of 2 pairs of endings, and has a work of separation of 0.51 J/m² for this one", "GeS ends, before relaxing and in one cell of its face, in GeS, GeS at 2.5 Å", "La₂Si₂O₇ ends, before relaxing and in one cell of its face, in LaO₂, SiO at 0.9 Å, LaO₂ at 2.1 Å, O₂ at 2.4 Å"], "other_endings": ["in the same DFT with La₂Si₂O₇ ending in LaO, O at 0.4 Å, SiO at 1.2 Å, LaO₂ at 2.4 Å, which ranks 0.01 J/m² behind: valence offset −2.58 eV, conduction offset +2.68 eV, dipole −1.28 eV and work of separation 0.61 J/m², with a bare ionisation energy of 6.46 eV for La₂Si₂O₇ and O–Ge nearest across (its joined cell's furthest atom, of Ge, moved 0.59 Å)", "another pair of endings ties with the first, in this ranking or in the potential's alone, so its values could have come first"], "bonding": "shortest distance across 1.94 Å (O–Ge, the film's atom first); contacts within 1.17 times their covalent radii and 0.7 Å of both atoms' shortest: O–Ge 1.0 per nm² at 1.94 Å, La–S 3.1 per nm² at 3.03–3.58 Å, La–Ge 2.1 per nm² at 3.43–3.67 Å", "structure": {"cell_A": [[0.0, 8.819, 0.0], [-10.806, 0.0, 0.0], [0.0, 0.0, 60.48]], "symbols": "Ge S S Ge Ge S S Ge Ge S S Ge Ge S S Ge Ge S S Ge Ge S S Ge Ge S S Ge Ge S S Ge Ge S S Ge Ge S S Ge Ge S S Ge Ge S S Ge Ge S S Ge Ge S S Ge Ge S S Ge Ge S S Ge Ge S S Ge Ge S S Ge Ge S S Ge Ge S S Ge Ge S S Ge Ge S S Ge Ge S S Ge Ge S S Ge Ge S S Ge Ge S S Ge Ge S S Ge Ge S S Ge Ge S S Ge Ge S S Ge O O La Si O O La O O O Si Si O O O La O O Si La O O O O La Si O O La O O O Si Si O O O La O O Si La O O O O La Si O O La O O O Si Si O O O La O O Si La O O O O La Si O O La O O O Si Si O O O La O O Si La O O O O La Si O O La O O O Si Si O O O La O O Si La O O O O La Si O O La O O O Si Si O O O La O O Si La O O", "substrate_atoms": 120, "positions_from_the_learned_potential_A": [[-4.5, 2.65, 7.24], [-6.3, 4.25, 7.55], [-4.5, 2.06, 9.58], [-6.3, 0.46, 9.88], [-4.5, 3.83, 12.6], [-6.3, 2.24, 12.9], [-4.5, 0.03, 14.97], [-6.3, 1.63, 15.26], [-4.5, 2.78, 17.86], [-6.3, 4.38, 18.16], [-4.5, 2.17, 20.23], [-6.3, 0.58, 20.52], [-4.5, 3.83, 23.12], [-6.3, 2.24, 23.42], [-4.5, 0.03, 25.49], [-6.3, 1.63, 25.78], [-4.49, 2.66, 28.58], [-6.29, 4.28, 28.9], [-4.4, 2.09, 30.91], [-6.25, 0.56, 31.6], [-4.5, 7.06, 7.24], [-6.3, 8.66, 7.55], [-4.5, 6.47, 9.58], [-6.3, 4.87, 9.88], [-4.5, 8.24, 12.6], [-6.3, 6.64, 12.9], [-4.5, 4.44, 14.97], [-6.3, 6.03, 15.26], [-4.5, 7.19, 17.86], [-6.3, 8.79, 18.16], [-4.5, 6.58, 20.23], [-6.3, 4.99, 20.52], [-4.5, 8.24, 23.12], [-6.3, 6.64, 23.42], [-4.5, 4.44, 25.49], [-6.3, 6.03, 25.78], [-4.58, 7.13, 28.42], [-6.29, 8.71, 28.68], [-4.5, 6.48, 30.91], [-6.32, 4.98, 31.18], [-0.9, 2.65, 7.24], [-2.7, 4.25, 7.55], [-0.9, 2.06, 9.58], [-2.7, 0.46, 9.88], [-0.9, 3.83, 12.6], [-2.7, 2.24, 12.9], [-0.9, 0.03, 14.97], [-2.7, 1.63, 15.26], [-0.9, 2.78, 17.86], [-2.7, 4.38, 18.16], [-0.9, 2.17, 20.23], [-2.7, 0.58, 20.52], [-0.9, 3.83, 23.12], [-2.7, 2.24, 23.42], [-0.9, 0.03, 25.49], [-2.7, 1.63, 25.78], [-0.9, 2.72, 28.47], [-2.7, 4.34, 28.82], [-0.94, 2.09, 30.76], [-2.68, 0.37, 31.08], [-0.9, 7.06, 7.24], [-2.7, 8.66, 7.55], [-0.9, 6.47, 9.58], [-2.7, 4.87, 9.88], [-0.9, 8.24, 12.6], [-2.7, 6.64, 12.9], [-0.9, 4.44, 14.97], [-2.7, 6.03, 15.26], [-0.9, 7.19, 17.86], [-2.7, 8.79, 18.16], [-0.9, 6.58, 20.23], [-2.7, 4.99, 20.52], [-0.9, 8.24, 23.12], [-2.7, 6.64, 23.42], [-0.9, 4.44, 25.49], [-2.7, 6.03, 25.78], [-0.86, 7.11, 28.48], [-2.7, 8.67, 28.72], [-0.86, 6.49, 30.91], [-2.7, 4.94, 31.09], [-8.11, 2.65, 7.24], [-9.9, 4.25, 7.55], [-8.1, 2.06, 9.58], [-9.9, 0.46, 9.88], [-8.1, 3.83, 12.6], [-9.91, 2.24, 12.9], [-8.1, 0.03, 14.97], [-9.91, 1.63, 15.26], [-8.1, 2.78, 17.86], [-9.91, 4.38, 18.16], [-8.1, 2.17, 20.23], [-9.91, 0.58, 20.52], [-8.1, 3.83, 23.12], [-9.91, 2.24, 23.42], [-8.1, 0.03, 25.49], [-9.91, 1.63, 25.78], [-8.08, 2.69, 28.57], [-9.87, 4.3, 28.87], [-8.12, 2.04, 30.94], [-9.98, 0.46, 31.19], [-8.11, 7.06, 7.24], [-9.9, 8.66, 7.55], [-8.1, 6.47, 9.58], [-9.9, 4.87, 9.88], [-8.1, 8.24, 12.6], [-9.91, 6.64, 12.9], [-8.1, 4.44, 14.97], [-9.91, 6.03, 15.26], [-8.1, 7.19, 17.86], [-9.91, 8.79, 18.16], [-8.1, 6.58, 20.23], [-9.91, 4.99, 20.52], [-8.1, 8.24, 23.12], [-9.91, 6.64, 23.42], [-8.1, 4.44, 25.49], [-9.91, 6.03, 25.78], [-8.05, 7.18, 28.42], [-9.9, 8.74, 28.79], [-8.08, 6.56, 30.84], [-9.83, 4.97, 31.15], [-4.51, 0.3, 52.13], [-7.56, 8.47, 53.24], [-5.83, 7.47, 52.23], [-8.33, 0.52, 52.11], [-7.92, 2.06, 51.94], [-5.19, 3.29, 50.8], [-8.24, 3.84, 50.74], [-4.13, 6.38, 50.72], [-7.75, 8.52, 50.71], [-6.96, 6.1, 50.47], [-8.22, 7.09, 50.07], [-5.41, 2.92, 49.26], [-6.8, 3.6, 48.74], [-5.33, 1.35, 48.82], [-4.17, 3.74, 48.53], [-5.4, 5.96, 48.49], [-8.46, 7.11, 48.48], [-5.84, 7.94, 47.39], [-5.49, 0.7, 47.33], [-8.13, 3.35, 46.62], [-6.72, 1.36, 46.5], [-4.14, 0.94, 46.44], [-6.65, 5.36, 46.34], [-4.08, 5.77, 46.27], [-8.07, 7.76, 46.15], [-5.31, 5.11, 45.45], [-4.96, 3.53, 45.39], [-7.77, 2.66, 44.34], [-5.4, 1.57, 44.29], [-6.68, 8.16, 44.14], [-5.45, 5.74, 43.96], [-4.11, 8.1, 43.93], [-5.45, 7.29, 43.47], [-8.0, 2.77, 42.75], [-3.93, 1.96, 42.3], [-8.0, 4.32, 42.26], [-6.77, 1.9, 42.08], [-8.05, 8.49, 41.94], [-5.68, 7.41, 41.88], [-8.5, 6.53, 40.84], [-8.15, 4.96, 40.77], [-5.38, 2.3, 40.07], [-3.97, 4.29, 39.94], [-6.8, 4.71, 39.89], [-9.31, 0.3, 39.78], [-6.73, 8.7, 39.72], [-5.32, 6.71, 39.6], [-7.96, 0.51, 38.87], [-7.63, 2.09, 38.77], [-5.09, 3.15, 37.78], [-8.05, 4.1, 37.75], [-3.9, 6.3, 37.67], [-8.1, 8.65, 37.39], [-6.67, 6.39, 37.46], [-8.05, 7.1, 36.92], [-5.27, 2.96, 36.19], [-6.58, 3.81, 35.66], [-5.47, 1.4, 35.81], [-4.0, 3.72, 35.5], [-5.22, 6.1, 35.48], [-8.25, 6.67, 35.4], [-5.45, 7.97, 34.38], [-5.12, 0.71, 34.36], [-7.96, 2.95, 33.82], [-6.13, 1.51, 33.3], [-3.61, 1.08, 33.97], [-9.92, 0.3, 52.13], [-2.16, 8.47, 53.24], [-0.43, 7.47, 52.23], [-2.92, 0.52, 52.11], [-2.51, 2.06, 51.94], [-10.59, 3.29, 50.8], [-2.84, 3.84, 50.74], [-9.53, 6.38, 50.72], [-2.35, 8.52, 50.71], [-1.56, 6.1, 50.47], [-2.81, 7.09, 50.07], [-0.01, 2.92, 49.26], [-1.4, 3.6, 48.74], [-10.73, 1.35, 48.82], [-9.58, 3.74, 48.53], [-10.8, 5.96, 48.49], [-3.06, 7.11, 48.48], [-0.44, 7.94, 47.39], [-0.09, 0.7, 47.33], [-2.73, 3.35, 46.62], [-1.31, 1.36, 46.5], [-9.55, 0.94, 46.44], [-1.25, 5.36, 46.34], [-9.48, 5.77, 46.27], [-2.67, 7.76, 46.15], [-10.71, 5.11, 45.45], [-10.36, 3.53, 45.39], [-2.37, 2.66, 44.34], [-0.0, 1.57, 44.29], [-1.27, 8.16, 44.14], [-0.05, 5.74, 43.96], [-9.52, 8.1, 43.93], [-0.05, 7.29, 43.47], [-2.6, 2.77, 42.75], [-9.34, 1.96, 42.3], [-2.6, 4.32, 42.26], [-1.37, 1.9, 42.08], [-2.64, 8.49, 41.94], [-0.27, 7.41, 41.88], [-3.09, 6.53, 40.84], [-2.74, 4.96, 40.77], [-10.79, 2.3, 40.07], [-9.37, 4.29, 39.94], [-1.39, 4.71, 39.89], [-3.9, 0.3, 39.78], [-1.33, 8.7, 39.72], [-10.73, 6.71, 39.6], [-2.56, 0.51, 38.87], [-2.22, 2.08, 38.77], [-10.52, 3.25, 37.84], [-2.64, 4.08, 37.73], [-9.3, 6.31, 37.67], [-2.72, 8.66, 37.39], [-1.27, 6.4, 37.47], [-2.65, 7.1, 36.93], [-10.69, 2.94, 36.27], [-1.19, 3.74, 35.7], [-10.73, 1.34, 36.03], [-9.42, 3.73, 35.56], [-10.65, 6.12, 35.5], [-2.84, 6.69, 35.4], [-0.04, 8.01, 34.48], [-10.45, 0.74, 34.5], [-2.41, 2.89, 33.73], [-0.55, 1.7, 33.55], [-8.9, 1.05, 34.15]], "relaxed_positions_A": [[-4.5, 2.65, 7.24], [-6.3, 4.25, 7.55], [-4.5, 2.06, 9.58], [-6.3, 0.46, 9.88], [-4.5, 3.83, 12.6], [-6.3, 2.24, 12.9], [-4.5, 0.03, 14.97], [-6.3, 1.63, 15.26], [-4.5, 2.78, 17.86], [-6.3, 4.38, 18.16], [-4.5, 2.17, 20.23], [-6.3, 0.58, 20.52], [-4.5, 3.83, 23.12], [-6.3, 2.24, 23.42], [-4.5, 0.03, 25.49], [-6.3, 1.63, 25.78], [-4.51, 2.7, 28.54], [-6.31, 4.32, 28.86], [-4.43, 2.14, 30.85], [-6.27, 0.61, 31.55], [-4.5, 7.06, 7.24], [-6.3, 8.66, 7.55], [-4.5, 6.47, 9.58], [-6.3, 4.87, 9.88], [-4.5, 8.24, 12.6], [-6.3, 6.64, 12.9], [-4.5, 4.44, 14.97], [-6.3, 6.03, 15.26], [-4.5, 7.19, 17.86], [-6.3, 8.79, 18.16], [-4.5, 6.58, 20.23], [-6.3, 4.99, 20.52], [-4.5, 8.24, 23.12], [-6.3, 6.64, 23.42], [-4.5, 4.44, 25.49], [-6.3, 6.03, 25.78], [-4.6, 7.19, 28.35], [-6.31, 8.77, 28.63], [-4.52, 6.55, 30.82], [-6.33, 5.03, 31.14], [-0.9, 2.65, 7.24], [-2.7, 4.25, 7.55], [-0.9, 2.06, 9.58], [-2.7, 0.46, 9.88], [-0.9, 3.83, 12.6], [-2.7, 2.24, 12.9], [-0.9, 0.03, 14.97], [-2.7, 1.63, 15.26], [-0.9, 2.78, 17.86], [-2.7, 4.38, 18.16], [-0.9, 2.17, 20.23], [-2.7, 0.58, 20.52], [-0.9, 3.83, 23.12], [-2.7, 2.24, 23.42], [-0.9, 0.03, 25.49], [-2.7, 1.63, 25.78], [-0.92, 2.77, 28.41], [-2.72, 4.37, 28.77], [-0.97, 2.12, 30.7], [-2.71, 0.43, 31.01], [-0.9, 7.06, 7.24], [-2.7, 8.66, 7.55], [-0.9, 6.47, 9.58], [-2.7, 4.87, 9.88], [-0.9, 8.24, 12.6], [-2.7, 6.64, 12.9], [-0.9, 4.44, 14.97], [-2.7, 6.03, 15.26], [-0.9, 7.19, 17.86], [-2.7, 8.79, 18.16], [-0.9, 6.58, 20.23], [-2.7, 4.99, 20.52], [-0.9, 8.24, 23.12], [-2.7, 6.64, 23.42], [-0.9, 4.44, 25.49], [-2.7, 6.03, 25.78], [-0.88, 7.19, 28.4], [-2.73, 8.73, 28.64], [-0.9, 6.56, 30.81], [-2.71, 5.03, 31.04], [-8.11, 2.65, 7.24], [-9.9, 4.25, 7.55], [-8.1, 2.06, 9.58], [-9.9, 0.46, 9.88], [-8.1, 3.83, 12.6], [-9.91, 2.24, 12.9], [-8.1, 0.03, 14.97], [-9.91, 1.63, 15.26], [-8.1, 2.78, 17.86], [-9.91, 4.38, 18.16], [-8.1, 2.17, 20.23], [-9.91, 0.58, 20.52], [-8.1, 3.83, 23.12], [-9.91, 2.24, 23.42], [-8.1, 0.03, 25.49], [-9.91, 1.63, 25.78], [-8.09, 2.72, 28.55], [-9.9, 4.33, 28.84], [-8.16, 2.11, 30.91], [-10.0, 0.52, 31.15], [-8.11, 7.06, 7.24], [-9.9, 8.66, 7.55], [-8.1, 6.47, 9.58], [-9.9, 4.87, 9.88], [-8.1, 8.24, 12.6], [-9.91, 6.64, 12.9], [-8.1, 4.44, 14.97], [-9.91, 6.03, 15.26], [-8.1, 7.19, 17.86], [-9.91, 8.79, 18.16], [-8.1, 6.58, 20.23], [-9.91, 4.99, 20.52], [-8.1, 8.24, 23.12], [-9.91, 6.64, 23.42], [-8.1, 4.44, 25.49], [-9.91, 6.03, 25.78], [-8.07, 7.23, 28.39], [-9.91, 8.79, 28.74], [-8.11, 6.59, 30.83], [-9.89, 5.02, 31.12], [-4.5, 0.29, 52.11], [-7.55, 8.47, 53.23], [-5.82, 7.47, 52.22], [-8.31, 0.52, 52.1], [-7.9, 2.05, 51.93], [-5.18, 3.29, 50.78], [-8.23, 3.84, 50.72], [-4.11, 6.37, 50.7], [-7.74, 8.52, 50.7], [-6.95, 6.1, 50.45], [-8.2, 7.09, 50.05], [-5.4, 2.91, 49.25], [-6.79, 3.59, 48.73], [-5.32, 1.34, 48.81], [-4.16, 3.74, 48.51], [-5.39, 5.96, 48.47], [-8.45, 7.1, 48.47], [-5.83, 7.94, 47.38], [-5.48, 0.69, 47.31], [-8.12, 3.35, 46.61], [-6.7, 1.36, 46.49], [-4.13, 0.94, 46.43], [-6.64, 5.35, 46.32], [-4.07, 5.77, 46.26], [-8.06, 7.76, 46.14], [-5.29, 5.1, 45.44], [-4.95, 3.53, 45.37], [-7.76, 2.66, 44.33], [-5.39, 1.57, 44.28], [-6.67, 8.16, 44.13], [-5.44, 5.74, 43.94], [-4.1, 8.1, 43.91], [-5.44, 7.29, 43.46], [-7.99, 2.77, 42.74], [-3.92, 1.96, 42.28], [-7.99, 4.31, 42.25], [-6.76, 1.9, 42.07], [-8.03, 8.48, 41.92], [-5.66, 7.4, 41.87], [-8.49, 6.52, 40.82], [-8.14, 4.95, 40.76], [-5.37, 2.3, 40.06], [-3.96, 4.28, 39.93], [-6.78, 4.71, 39.88], [-9.3, 0.3, 39.77], [-6.72, 8.7, 39.71], [-5.31, 6.71, 39.59], [-7.95, 0.51, 38.85], [-7.6, 2.08, 38.75], [-5.03, 3.12, 37.74], [-8.05, 4.1, 37.74], [-3.89, 6.3, 37.64], [-8.08, 8.66, 37.37], [-6.65, 6.39, 37.43], [-8.03, 7.1, 36.9], [-5.24, 2.94, 36.16], [-6.57, 3.78, 35.66], [-5.4, 1.38, 35.75], [-3.99, 3.73, 35.44], [-5.2, 6.12, 35.45], [-8.25, 6.7, 35.37], [-5.45, 7.97, 34.29], [-5.09, 0.7, 34.29], [-7.96, 2.96, 33.81], [-6.12, 1.52, 33.26], [-3.59, 1.08, 33.84], [-9.91, 0.29, 52.11], [-2.15, 8.47, 53.23], [-0.42, 7.47, 52.22], [-2.91, 0.52, 52.1], [-2.5, 2.05, 51.93], [-10.58, 3.29, 50.78], [-2.83, 3.84, 50.72], [-9.52, 6.37, 50.7], [-2.33, 8.52, 50.7], [-1.54, 6.1, 50.45], [-2.8, 7.09, 50.05], [0.0, 2.91, 49.25], [-1.39, 3.59, 48.73], [-10.72, 1.34, 48.81], [-9.56, 3.74, 48.51], [-10.79, 5.96, 48.47], [-3.04, 7.1, 48.47], [-0.43, 7.94, 47.38], [-0.08, 0.69, 47.31], [-2.71, 3.35, 46.61], [-1.3, 1.36, 46.49], [-9.53, 0.94, 46.43], [-1.24, 5.35, 46.32], [-9.47, 5.77, 46.26], [-2.65, 7.76, 46.14], [-10.7, 5.1, 45.44], [-10.35, 3.53, 45.37], [-2.36, 2.66, 44.33], [0.01, 1.57, 44.28], [-1.26, 8.16, 44.13], [-0.04, 5.74, 43.94], [-9.5, 8.1, 43.91], [-0.03, 7.29, 43.46], [-2.58, 2.77, 42.74], [-9.32, 1.96, 42.28], [-2.59, 4.31, 42.25], [-1.35, 1.9, 42.07], [-2.63, 8.48, 41.92], [-0.26, 7.4, 41.87], [-3.08, 6.52, 40.82], [-2.73, 4.95, 40.76], [-10.77, 2.3, 40.06], [-9.36, 4.28, 39.93], [-1.38, 4.71, 39.88], [-3.89, 0.3, 39.77], [-1.32, 8.7, 39.71], [-10.71, 6.71, 39.59], [-2.55, 0.51, 38.86], [-2.2, 2.08, 38.76], [-10.48, 3.22, 37.81], [-2.63, 4.09, 37.73], [-9.28, 6.32, 37.65], [-2.7, 8.67, 37.37], [-1.26, 6.41, 37.44], [-2.64, 7.11, 36.91], [-10.67, 2.93, 36.24], [-1.19, 3.73, 35.69], [-10.68, 1.34, 35.97], [-9.42, 3.74, 35.52], [-10.62, 6.15, 35.47], [-2.85, 6.72, 35.37], [-0.04, 8.02, 34.39], [-10.43, 0.74, 34.43], [-2.4, 2.9, 33.7], [-0.52, 1.73, 33.51], [-8.88, 1.04, 34.05]], "largest_force_eV_per_A": 0.069}, "notes_on_the_results": {"warnings": ["Alone, the slab of La₂Si₂O₇ has rearranged, moving an atom of La by 2.3 Å. Its bare levels are that slab's, and the work is measured against it."]}, "run_times": ["structure search with the learned potential PET-MAD and D3 (252 atoms): 873 s on 16 vCPUs (AMD EPYC).", "r²SCAN+rVV10 potentials and edges of a bulk crystal in our DFT code, 2 runs (8 to 44 atoms): 6 to 11 s each on 16 vCPUs (AMD EPYC, Intel Xeon).", "HSE06 band edges of a bulk crystal in our DFT code (8 atoms): 6 s on 16 vCPUs (AMD EPYC).", "HSE06 band edges of a bulk crystal in our DFT code (44 atoms): 19 s on 60 vCPUs (AMD EPYC).", "r²SCAN+rVV10 relaxation of a slab in our DFT code, 5 runs (120 to 252 atoms): 147 to 1,860 s each on 16 vCPUs (Intel Xeon).", "r²SCAN+rVV10 single point of a slab in our DFT code, 2 runs (252 atoms): 204 to 398 s each on 60 vCPUs (Intel Xeon).", "r²SCAN+rVV10 single point of a slab in our DFT code, 3 runs (120 to 132 atoms): 98 to 163 s each on 16 vCPUs (Intel Xeon)."]}